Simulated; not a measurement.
{"formula": "Fr3AlF6", "space_group": "Fm-3m", "property": "relaxed structure and formation energy", "method": {"name": "r²SCAN", "program": "dft", "known_error": "On oxides and halides in our tests, it missed measured formation enthalpies by 0.07 eV per atom and volumes by 1% on average."}, "notes": ["A learned potential took the relaxation's first steps, and DFT finished it. No distortion of lower symmetry was looked for, except any that an order of spins or orbitals brings, so the crystal may be unstable against one.", "The values with spin–orbit coupling rest on a further run, with no atom moved. All the others leave it out.", "The hull is built from a list of measured and predicted phases of these elements, in the same method. Most of those were relaxed by a learned potential and then loosely by DFT, which in a few left the potential's cell as it was.", "A label such as Fr1 counts that element's sites, in the structure's order.", "The formation energy is relative to bcc Fr (a calculated form, as the solid has never been made), fcc Al and F₂ molecules.", "Nearly all the compounds of Fr from which the hull is built are copies of like elements' compounds, so a missing competing phase is likelier than usual.", "Francium has no stable isotope, so this crystal is radioactive.", "The gap of a halide in r²SCAN is typically 25 to 35% too narrow, by our tests."], "caution": "Some of these results are doubtful; see the notes after them.", "values": {"formation_energy_eV_per_atom": -3.351, "energy_above_hull_meV_per_atom": 0, "band_gap_eV": 6.61, "gap_is_direct": false, "least_direct_gap_eV": 6.63, "density_g_per_cm3": 6.4, "volume_Å3_per_atom": 21.0, "magnetic_order": "none", "formation_energy_with_spin_orbit_eV_per_atom": -3.352, "band_gap_with_spin_orbit_eV": 6.55, "least_direct_gap_with_spin_orbit_eV": 6.64, "dimensions_of_bonding": 3, "is_polar": false, "nearest_neighbours_Å": {"Al–F": 1.82, "Fr–F": 2.9}, "neighbours": {"Fr1": "6 F at 2.90 Å [FrF₆ octahedron]", "Fr2": "12 F at 3.38 Å [distorted FrF₁₂ cuboctahedron]", "Al": "6 F at 1.82 Å [AlF₆ octahedron]", "F": "1 Al at 1.82 Å and 5 Fr (1 at 2.90 and 4 at 3.38 Å)"}, "lowest_mixture_of_other_formulas": [{"formula": "Fr2AlF5", "space_group": "Pmn2_1", "share_of_atoms": 0.8, "formation_energy_eV_per_atom": -3.462, "structure_is_by_analogy": true}, {"formula": "FrF", "space_group": "Fm-3m", "share_of_atoms": 0.2, "formation_energy_eV_per_atom": -2.761, "structure_is_by_analogy": true}], "energy_above_that_mixture_meV_per_atom": -29}, "structure": {"cell": {"a": 9.436}, "sites": [["Fr", "4a", 0, 0, 0], ["Fr", "8c", 0.25, 0.25, 0.25], ["Al", "4b", 0.5, 0.5, 0.5], ["F", "24e", 0.3069, 0, 0]], "relaxed_in": "r²SCAN", "before_relaxation": {"source": "a guess, made by putting other elements into another crystal's structure, with its cell estimated from like compounds, by learned potentials and a fit to DFT's volumes", "space_group": "Fm-3m", "cell": {"a": 9.443}, "sites": [["Fr", "4a", 0, 0, 0], ["Fr", "8c", 0.25, 0.25, 0.25], ["Al", "4b", 0.5, 0.5, 0.5], ["F", "24e", 0.3033, 0, 0]]}}, "notes_on_the_results": {"notes": ["Another structure of this formula, one built by analogy with a form of Na₃AlF₆, in space group P2_1/c, is level with the crystal, and has nearly the same volume.", "The relaxed crystal is itself among the listed phases, one built by analogy with a form of Cs₃AlF₆.", "No moments survive from a start with parallel spins.", "The band gap is indirect, from L to Γ. The least direct gap lies at Γ."]}, "run_times": {"relaxation_and_ground_state": ["The learned potential PET-MAD, first guess at the structure, which DFT may not use (10 atoms): 14 s on 4 vCPUs (AMD EPYC).", "r²SCAN single point, 3 runs (10 atoms): from 4 s (3×3×3 k-mesh) to 22 s (4×4×4 k-mesh, spin-polarised) on 4 vCPUs (Intel Xeon), summing to 37 s.", "r²SCAN relaxation (10 atoms, 4×4×4 k-mesh, 6 steps): 40 s on 4 vCPUs (Intel Xeon).", "r²SCAN single point with band energies, 2 runs (10 atoms, 4×4×4 k-mesh): 8 s (bands at 5 k-points) and 11 s (bands at 20 k-points) on 4 vCPUs (Intel Xeon).", "r²SCAN+SOC single point with band energies (10 atoms, 3×3×3 k-mesh, bands at 7 k-points): 48 s on 4 vCPUs (Intel Xeon).", "Together these used 11 vCPU-minutes."]}}